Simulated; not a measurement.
{"formula": "YAs3O9", "space_group": "Cc", "property": "Raman spectrum", "method": {"name": "harmonic modes at Γ, from force constants, Born charges and Raman tensors by perturbation theory in r²SCAN, with Placzek's formula for a powder's areas at 532 nm and 300 K, off resonance", "program": "The DFT code, with our own scripts for the modes, their symmetries and their areas", "known_error": "In our tests on 40 insulators, half of 110 measured Raman lines were met within 1.4%, and nine in ten within 7%; the line of largest area was the one that is measured strongest in 8 of 10 crystals (whose spectra we took from memory), and no efficiency was set against a measured one."}, "notes": ["Strongest means of largest area. Widths aren't calculated, and a narrow line may stand taller.", "Only a few kinds of bond are examined in naming a mode's motion, so it may also stretch others.", "Polar modes are given at their transverse frequencies, with only the Raman area that is scattered within about 15 cm⁻¹ of those. Their longitudinal and oblique waves scatter at other frequencies, and are left out of the lines, the total and the shares.", "Stability away from Γ wasn't calculated.", "The remaining notes are on the crystal's structure and ground state.", "The gap in r²SCAN is typically 20 to 30% too narrow, by our tests."], "structure": {"cell": {"a": 14.724, "b": 6.96, "c": 10.48, "beta": 128.08}, "sites": [["Y", "4a", 0, 0.2298, 0], ["As", "4a", 0.1464, 0.4187, 0.8317], ["As", "4a", 0.2606, 0.0714, 0.7826], ["As", "4a", 0.3542, 0.3905, 0.6691], ["O", "4a", 0.0558, 0.3177, 0.8525], ["O", "4a", 0.0982, 0.4853, 0.1577], ["O", "4a", 0.1304, 0.0138, 0.6216], ["O", "4a", 0.2212, 0.4001, 0.4761], ["O", "4a", 0.2581, 0.2569, 0.8939], ["O", "4a", 0.3413, 0.1626, 0.7252], ["O", "4a", 0.3435, 0.0946, 0.4151], ["O", "4a", 0.3607, 0.4456, 0.287], ["O", "4a", 0.463, 0.3802, 0.6642]], "relaxed_in": "r²SCAN", "starting_structure": "a guess, made by putting other elements into another crystal's structure, and relaxing or resizing it with learned potentials"}, "values": {"lines_allowed_by_symmetry": 75, "strongest_line_cm-1": 975, "strongest_line_percent_of_area": 23, "strongest_line_efficiency_1e-9_per_cm_per_sr": 120, "total_efficiency_1e-9_per_cm_per_sr": 540, "lines": [{"frequency_cm-1": 54, "symmetry": "A″", "area_percent_of_strongest": "<1", "kinetic_energy_and_motion": "O 61%, As 29%"}, {"frequency_cm-1": 64, "symmetry": "A″", "area_percent_of_strongest": "<1", "kinetic_energy_and_motion": "As 50%, O 42%"}, {"frequency_cm-1": 69, "symmetry": "A′", "area_percent_of_strongest": "<1", "kinetic_energy_and_motion": "As 47%, O 47%"}, {"frequency_cm-1": 71, "symmetry": "A″", "area_percent_of_strongest": "<1", "kinetic_energy_and_motion": "As 45%, O 39%, Y 16%"}, {"frequency_cm-1": 83, "symmetry": "A′", "area_percent_of_strongest": 5, "kinetic_energy_and_motion": "O 48%, As 43%"}, {"frequency_cm-1": 93, "symmetry": "A″", "area_percent_of_strongest": "<1", "kinetic_energy_and_motion": "O 58%, As 35%"}, {"frequency_cm-1": 94, "symmetry": "A′", "area_percent_of_strongest": 1, "kinetic_energy_and_motion": "O 65%, As 21%"}, {"frequency_cm-1": 105, "symmetry": "A′", "area_percent_of_strongest": "<1", "kinetic_energy_and_motion": "O 70%, As 21%"}, {"frequency_cm-1": 108, "symmetry": "A″", "area_percent_of_strongest": "<1", "kinetic_energy_and_motion": "O 41%, Y 31%, As 28%"}, {"frequency_cm-1": 119, "symmetry": "A′", "area_percent_of_strongest": 2, "kinetic_energy_and_motion": "O 67%, As 17%, Y 16%"}, {"frequency_cm-1": 123, "symmetry": "A″", "area_percent_of_strongest": "<1", "kinetic_energy_and_motion": "O 79%, As 20%"}, {"frequency_cm-1": 132, "symmetry": "A′", "area_percent_of_strongest": 4, "kinetic_energy_and_motion": "O 57%, As 22%, Y 21%"}, {"frequency_cm-1": 148, "symmetry": "A″", "area_percent_of_strongest": 3, "kinetic_energy_and_motion": "O 52%, Y 32%, As 17%"}, {"frequency_cm-1": 153, "symmetry": "A′", "area_percent_of_strongest": "<1", "kinetic_energy_and_motion": "O 59%, Y 34%"}, {"frequency_cm-1": 158, "symmetry": "A″", "area_percent_of_strongest": 2, "kinetic_energy_and_motion": "O 64%, As 32%"}, {"frequency_cm-1": 164, "symmetry": "A″", "area_percent_of_strongest": 2, "kinetic_energy_and_motion": "O 62%, Y 19%, As 18%"}, {"frequency_cm-1": 167, "symmetry": "A′", "area_percent_of_strongest": 10, "kinetic_energy_and_motion": "O 68%, As 26%"}, {"frequency_cm-1": 178, "symmetry": "A″", "area_percent_of_strongest": "<1", "kinetic_energy_and_motion": "O 52%, As 27%, Y 20%"}, {"frequency_cm-1": 187, "symmetry": "A′", "area_percent_of_strongest": 1, "kinetic_energy_and_motion": "As 53%, O 45%"}, {"frequency_cm-1": 192, "symmetry": "A″", "area_percent_of_strongest": 1, "kinetic_energy_and_motion": "O 73%"}, {"frequency_cm-1": 193, "symmetry": "A′", "area_percent_of_strongest": 8, "kinetic_energy_and_motion": "O 76%, As 16%"}, {"frequency_cm-1": 199, "symmetry": "A′", "area_percent_of_strongest": 2, "kinetic_energy_and_motion": "O 40%, Y 39%, As 21%"}, {"frequency_cm-1": 202, "symmetry": "A″", "area_percent_of_strongest": "<1", "kinetic_energy_and_motion": "O 65%, As 34%"}, {"frequency_cm-1": 213, "symmetry": "A′", "area_percent_of_strongest": 2, "kinetic_energy_and_motion": "O 39%, Y 38%, As 23%"}, {"frequency_cm-1": 222, "symmetry": "A″", "area_percent_of_strongest": 2, "kinetic_energy_and_motion": "O 51%, Y 33%, As 16%"}, {"frequency_cm-1": 223, "symmetry": "A″", "area_percent_of_strongest": 2, "kinetic_energy_and_motion": "O 55%, Y 31%"}, {"frequency_cm-1": 225, "symmetry": "A′", "area_percent_of_strongest": 14, "kinetic_energy_and_motion": "O 72%, As 24%"}, {"frequency_cm-1": 247, "symmetry": "A′", "area_percent_of_strongest": 4, "kinetic_energy_and_motion": "O 74%, As 24%"}, {"frequency_cm-1": 252, "symmetry": "A″", "area_percent_of_strongest": 6, "kinetic_energy_and_motion": "O 82%, As 17%"}, {"frequency_cm-1": 262, "symmetry": "A′", "area_percent_of_strongest": 6, "kinetic_energy_and_motion": "O 70%, As 26%"}, {"frequency_cm-1": 263, "symmetry": "A″", "area_percent_of_strongest": 12, "kinetic_energy_and_motion": "O 61%, As 29%"}, {"frequency_cm-1": 273, "symmetry": "A″", "area_percent_of_strongest": "<1", "kinetic_energy_and_motion": "O 80%"}, {"frequency_cm-1": 277, "symmetry": "A″", "area_percent_of_strongest": 5, "kinetic_energy_and_motion": "O 77%, As 22%"}, {"frequency_cm-1": 281, "symmetry": "A′", "area_percent_of_strongest": 7, "kinetic_energy_and_motion": "O 84%"}, {"frequency_cm-1": 289, "symmetry": "A′", "area_percent_of_strongest": 3, "kinetic_energy_and_motion": "O 82%"}, {"frequency_cm-1": 307, "symmetry": "A′", "area_percent_of_strongest": 6, "kinetic_energy_and_motion": "O 85%"}, {"frequency_cm-1": 308, "symmetry": "A″", "area_percent_of_strongest": 3, "kinetic_energy_and_motion": "O 80%, As 19%"}, {"frequency_cm-1": 311, "symmetry": "A′", "area_percent_of_strongest": 7, "kinetic_energy_and_motion": "O 70%, As 29%"}, {"frequency_cm-1": 327, "symmetry": "A′", "area_percent_of_strongest": 14, "kinetic_energy_and_motion": "O 88%"}, {"frequency_cm-1": 334, "symmetry": "A″", "area_percent_of_strongest": 4, "kinetic_energy_and_motion": "O 80%"}, {"frequency_cm-1": 336, "symmetry": "A″", "area_percent_of_strongest": 5, "kinetic_energy_and_motion": "O 64%, As 34%"}, {"frequency_cm-1": 349, "symmetry": "A″", "area_percent_of_strongest": "<1", "kinetic_energy_and_motion": "O 76%, As 22%"}, {"frequency_cm-1": 356, "symmetry": "A′", "area_percent_of_strongest": 4, "kinetic_energy_and_motion": "O 68%, As 27%"}, {"frequency_cm-1": 360, "symmetry": "A″", "area_percent_of_strongest": 5, "kinetic_energy_and_motion": "O 68%, As 25%"}, {"frequency_cm-1": 363, "symmetry": "A′", "area_percent_of_strongest": 5, "kinetic_energy_and_motion": "O 69%, As 24%"}, {"frequency_cm-1": 366, "symmetry": "A′", "area_percent_of_strongest": 4, "kinetic_energy_and_motion": "O 72%, As 21%"}, {"frequency_cm-1": 375, "symmetry": "A″", "area_percent_of_strongest": 5, "kinetic_energy_and_motion": "O 73%, As 20%"}, {"frequency_cm-1": 385, "symmetry": "A′", "area_percent_of_strongest": 5, "kinetic_energy_and_motion": "O 63%, As 32%"}, {"frequency_cm-1": 396, "symmetry": "A″", "area_percent_of_strongest": 1, "kinetic_energy_and_motion": "O 71%, As 26%"}, {"frequency_cm-1": 411, "symmetry": "A′", "area_percent_of_strongest": 4, "kinetic_energy_and_motion": "O 69%, As 28%"}, {"frequency_cm-1": 421, "symmetry": "A″", "area_percent_of_strongest": 1, "kinetic_energy_and_motion": "O 71%, As 23%"}, {"frequency_cm-1": 505, "symmetry": "A′", "area_percent_of_strongest": 57, "kinetic_energy_and_motion": "O 70%, As 30%"}, {"frequency_cm-1": 515, "symmetry": "A″", "area_percent_of_strongest": 1, "kinetic_energy_and_motion": "O 66%, As 33%"}, {"frequency_cm-1": 519, "symmetry": "A′", "area_percent_of_strongest": 4, "kinetic_energy_and_motion": "O 67%, As 32%"}, {"frequency_cm-1": 525, "symmetry": "A″", "area_percent_of_strongest": "<1", "kinetic_energy_and_motion": "O 69%, As 30%"}, {"frequency_cm-1": 552, "symmetry": "A′", "area_percent_of_strongest": "<1", "kinetic_energy_and_motion": "O 67%, As 32%"}, {"frequency_cm-1": 555, "symmetry": "A″", "area_percent_of_strongest": "<1", "kinetic_energy_and_motion": "O 68%, As 32%"}, {"frequency_cm-1": 768, "symmetry": "A′", "area_percent_of_strongest": 1, "kinetic_energy_and_motion": "O 93%; stretches As–O"}, {"frequency_cm-1": 795, "symmetry": "A″", "area_percent_of_strongest": 2, "kinetic_energy_and_motion": "O 90%; stretches As–O"}, {"frequency_cm-1": 806, "symmetry": "A″", "area_percent_of_strongest": 2, "kinetic_energy_and_motion": "O 89%; stretches As–O"}, {"frequency_cm-1": 828, "symmetry": "A′", "area_percent_of_strongest": 7, "kinetic_energy_and_motion": "O 88%; stretches As–O"}, {"frequency_cm-1": 849, "symmetry": "A′", "area_percent_of_strongest": 1, "kinetic_energy_and_motion": "O 87%; stretches As–O"}, {"frequency_cm-1": 861, "symmetry": "A″", "area_percent_of_strongest": "<1", "kinetic_energy_and_motion": "O 85%; stretches As–O"}, {"frequency_cm-1": 923, "symmetry": "A′", "area_percent_of_strongest": 5, "kinetic_energy_and_motion": "O 90%; stretches As–O"}, {"frequency_cm-1": 923, "symmetry": "A″", "area_percent_of_strongest": 9, "kinetic_energy_and_motion": "O 94%; stretches As–O"}, {"frequency_cm-1": 931, "symmetry": "A′", "area_percent_of_strongest": 5, "kinetic_energy_and_motion": "O 92%; stretches As–O"}, {"frequency_cm-1": 934, "symmetry": "A″", "area_percent_of_strongest": 8, "kinetic_energy_and_motion": "O 88%; stretches As–O"}, {"frequency_cm-1": 938, "symmetry": "A′", "area_percent_of_strongest": 3, "kinetic_energy_and_motion": "O 83%, As 17%; stretches As–O"}, {"frequency_cm-1": 940, "symmetry": "A′", "area_percent_of_strongest": 10, "kinetic_energy_and_motion": "O 81%, As 19%; stretches As–O"}, {"frequency_cm-1": 945, "symmetry": "A″", "area_percent_of_strongest": 5, "kinetic_energy_and_motion": "O 81%, As 19%; stretches As–O"}, {"frequency_cm-1": 951, "symmetry": "A″", "area_percent_of_strongest": 7, "kinetic_energy_and_motion": "O 91%; stretches As–O"}, {"frequency_cm-1": 957, "symmetry": "A′", "area_percent_of_strongest": 12, "kinetic_energy_and_motion": "O 83%, As 17%; stretches As–O"}, {"frequency_cm-1": 958, "symmetry": "A″", "area_percent_of_strongest": 10, "kinetic_energy_and_motion": "O 86%; stretches As–O"}, {"frequency_cm-1": 975, "symmetry": "A′", "area_percent_of_strongest": 100, "kinetic_energy_and_motion": "O 90%; stretches As–O"}, {"frequency_cm-1": 1019, "symmetry": "A″", "area_percent_of_strongest": "<1", "kinetic_energy_and_motion": "O 80%, As 20%; stretches As–O"}], "optical_modes_by_where_symmetry_allows_them": {"Raman and infrared": "37A′ + 38A″"}, "mean_electronic_permittivity": 2.77}, "ground_state": {"method": "r²SCAN", "program": "dft", "energy_above_hull_meV_per_atom": 46, "magnetic_order": "none"}, "notes_on_the_results": {"notes": ["In the vibration at 975 cm⁻¹, with the largest move of an atom taken as 0.1 Å, the first-order changes of length include −0.02 to +0.12 Å for As–O (1.63 to 1.76 Å long, and changing most at 1.63) and −0.08 to −0.04 Å for Y–O (2.24 to 2.27 Å long, and changing most at 2.25).", "For the three strongest lines, the sites with at least 15% of the kinetic energy are: O7 (37%) in the A′ line at 975 cm⁻¹; O4 (25%) and O5 (24%) in the A′ line at 505 cm⁻¹; O9 (30%) and O4 (19%) in the A′ line at 327 cm⁻¹. An element's sites are numbered in the structure's order."]}, "run_times": {"this_property": ["r²SCAN DFPT Γ-point phonons, permittivity and Born charges with their ground state (26 atoms, 24 k-points, further k-points of its own for the field's response): 2.3 min on 16 vCPUs (Intel Xeon).", "r²SCAN DFPT Raman tensors and χ⁽²⁾ with their ground state (26 atoms, 18 k-points, further k-points of its own for the field's response): 2.4 min on 16 vCPUs (Intel Xeon).", "Together these used 76 vCPU-minutes."]}}